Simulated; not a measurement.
{"formula": "Mg4VPt15", "space_group": "P4/mmm", "property": "Bader charges", "method": {"name": "r²SCAN, with Bader's analysis of the density", "program": "our DFT code", "known_error": "In our tests on over 100 crystals, our DFT code's and VASP's mean charges of an element differed by 0.01 e in the median, and by about 0.3 e at most, in perchlorates, where our DFT code's match a calculation with all the electrons."}, "notes": ["Sites are numbered by element in the order of the structure's list, and are given only where an element's atoms differ by 0.05 e or more.", "A Bader charge is not an oxidation state: in a salt it's usually smaller, and in an alloy it also counts how the atoms share the space.", "Our own script averages the atoms' charges, and gives any maximum of the density on a bond between two like atoms of a non-metal or metalloid to those atoms.", "Electrons between the atoms, as in an electride, count as an atom's unless the density has a maximum there.", "The values leave out spin–orbit coupling.", "The remaining notes are on the crystal's structure and ground state.", "r²SCAN can give a metal moments that are too large, or that the real one lacks, and can choose the wrong order."], "caution": "The crystal's structure or ground state is in some doubt; see the notes after the results.", "structure": {"cell": {"a": 3.917, "c": 19.607}, "sites": [["Mg", "2g", 0, 0, 0.2002], ["Mg", "2g", 0, 0, 0.3993], ["V", "1a", 0, 0, 0], ["Pt", "1c", 0.5, 0.5, 0], ["Pt", "2e", 0, 0.5, 0.5], ["Pt", "2h", 0.5, 0.5, 0.1981], ["Pt", "2h", 0.5, 0.5, 0.3996], ["Pt", "4i", 0, 0.5, 0.0964], ["Pt", "4i", 0, 0.5, 0.2992]], "relaxed_in": "r²SCAN", "starting_structure": "a guess, made by putting other elements into another crystal's structure, and relaxing or resizing it with learned potentials"}, "values": {"mean_charges_e": {"Mg": 1.66, "V": 1.45, "Pt": -0.54}, "charges_of_unlike_sites_e": {"Pt1": -0.41, "Pt2": -0.55, "Pt3": -0.59, "Pt4": -0.56, "Pt5": -0.51, "Pt6": -0.56}, "mean_basin_volumes_Å3": {"Mg": 4.9, "V": 8.9, "Pt": 18.2}}, "ground_state": {"method": "r²SCAN", "program": "our DFT code", "energy_above_hull_meV_per_atom": 1, "magnetic_order": "antiferromagnetic", "kind_of_order_is_decided_in_this_method": false}, "notes_on_the_results": {"notes": ["The remaining notes are on the crystal's structure and ground state.", "The magnetic order is undecided, since the lowest states are too close to rank with confidence."]}, "run_times": {"this_property": ["Our DFT code, r²SCAN single point with Bader charges (40 atoms, 200 k-points, spin-polarised): 2.8 min on 16 vCPUs (AMD EPYC)."]}}